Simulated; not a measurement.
{"reaction": "RhF6 + SiCl4 → RhClF5 + SiCl3F", "what": "Exchange of ligands in the gas: F on Rh changes places with Cl on the Si of SiCl4.", "about": "One reaction of two uncharged molecules in the gas. The first is a precursor for atomic layer or chemical vapour deposition, a fragment of one or the product of its earlier exchanges, and the other a co-reactant, etchant, by-product or radical that it may meet. Such reactions run where doses overlap, and are only analogues of those on a surface. The reaction was listed by rule, so the same pair may react faster in another way, and its molecules may never have been made. Each is taken as a monomer, though some, such as BH3 and many of Al's, dimerise. Formulas show which atoms are joined, and no multiple bonds.", "method": {"program": "PySCF 2.15.1, in Gaussian basis sets with density fitting. Elements beyond Kr have scalar-relativistic core potentials, and lighter ones no relativity.", "search": "The learned potential OrbMol-v2 searched each molecule's shapes, conformers and spins. It sought the path from random guesses with the bonds half made, and by drawing the free molecules together, and followed each saddle down on both sides. Isomers of one complex are taken to interconvert freely.", "structures": "The lowest few forms of each molecule and the lowest path's saddles were relaxed in ωB97X-D3(BJ), in def2-TZVP with def2-SVP on C and H. So were that path's intermediates, and the reactants' complex and the deepest one where the potential binds them by over 34 kJ/mol, in one whole spin. That functional also gave the harmonic vibrations (by finite differences), the dipoles, the Mayer bond orders and the Hirshfeld charges, whose free atoms are spherical, spin-restricted Hartree–Fock ones.", "energies": "Single points on those structures in def2-TZVPD, with no counterpoise correction. ωB97M-V is the main method, and each molecule has the spin that is lowest in it. Open shells are unrestricted, and so is a singlet saddle, pair's complex or molecule with a partly filled d shell, where ωB97X-D3(BJ) finds that lower. Those states were tested for stability only in that functional, from which the others start. The d⁰ molecules of Cr, Ru and Os were tested too, unless a doubt says otherwise, but are taken as open shells only where all four functionals prefer that by 8 kJ/mol or more, since exact exchange favours it. Other singlet molecules are restricted and untested. r²SCAN has no exact exchange, and usually puts barriers too low. Spin–orbit coupling is left out, but for the levels of free O, OH and halogen atoms, which are from separate first-order PBE0 runs in our DFT code.", "CCSD(T)": "On restricted Hartree–Fock orbitals with a frozen core, in def2-TZVPP, plus MP2's change on going to def2-QZVPP. It isn't extrapolated to a complete basis. Transition metals' outer s and p shells, and the d shells of Ga to Br and In to I, are correlated in these valence bases with no counterpoise correction, which overbinds their saddles and complexes (by up to 26 kJ/mol, or 39%, in a few tests in MP2).", "thermal_terms": "Ideal gases at 1 bar, of rigid rotors with unscaled harmonic vibrations, each in one conformer. The entropy of modes under about 100 cm⁻¹ is damped by Grimme's formula. All the methods share these terms.", "rates": "Transition-state theory from the free reactants over each saddle, with Eckart's tunnelling. That is in series with their meeting, as hard spheres 5 Å across, and with the products' parting, by detailed balance with such a meeting (or for a single product, with its falling apart at kT/h). They're forward rates, in the limit of high pressure, with any complex in a steady state. An error of 10 kJ/mol changes one eightfold at 300 °C. The shared entropies' error can be tenfold too, and isn't in the spread."}, "known_errors": ["Against measurements on small molecules, ωB97M-V missed three of our five marks. Its reaction enthalpies are off by 7 kJ/mol on average (8%) in 27 cases with no transition metal, which passed, and by 20 (24%) in 14 with one, which missed. Its 16 rates of abstraction are off threefold on average, which passed. Its 12 other rates are off twentyfold, and their changes between like cases by 106%, which missed. The worst are its only two of transition metals: Ti(NMe2)4 with NH3 is ten million times too slow, for no known reason, and Fe(CO)4 with H2, which changes spin, 20,000 times too fast. Its 20 activation energies are off by 7 kJ/mol (42%), which missed. In that order CCSD(T), which lacks that Ti case, is off by 6%, 16%, elevenfold, eightfold and 21%. Four more cases have no calculated rate. Nearly all the rates are of silanes and germanes, and none is of Mo, W, Ru, Rh or Ir, nor of an exchange between centres, a silylation, an addition to an oxo or a transfer of O.", "In 47 random cases with a rate, most of them small, a separate search from other random starts gave one over ten times higher in 1 (2%), by 300,000 times, and over ten times lower in 2.", "DFT refines only the potential's lowest saddle for a stage, unless that fails. "], "molecules": {"RhF6": {"spin": "quartet", "reacting_bonds": ["Rh–F 1.81 Å, order 0.90"], "charges_e": ["Rh +1.05"], "dipole_D": 0.0, "symmetry_number": 24}, "SiCl4": {"spin": "singlet", "reacting_bonds": ["Si–Cl 2.02 Å, order 1.25"], "charges_e": ["Si +0.34"], "dipole_D": 0.01, "symmetry_number": 12}, "RhClF5": {"spin": "quartet", "other_spins_over_it_kJ_mol": {"doublet, as one determinant that mixes spins (⟨S²⟩ is 1.76 in ωB97M-V), so the pure spin's gap can be far from this": {"ωB97M-V": 2.3, "PW6B95-D3(BJ)": 16.0, "PBE0-D3(BJ)": 20.1, "r²SCAN-D4": 46.4}}, "reacting_bonds": ["Rh–Cl 2.37 Å, order 0.64"], "charges_e": ["Rh +0.86"], "dipole_D": 4.45, "symmetry_number": 4}, "SiCl3F": {"spin": "singlet", "reacting_bonds": ["Si–F 1.58 Å, order 1.18"], "charges_e": ["Si +0.42"], "dipole_D": 0.54, "symmetry_number": 3}}, "reaction_enthalpy_at_298_K_kJ_mol": {"ωB97M-V": -104.7, "PW6B95-D3(BJ)": -98.1, "PBE0-D3(BJ)": -83.9, "r²SCAN-D4": -82.8, "CCSD(T)": -99.3, "range": "21.9 kJ/mol, 23% of their mean size", "signs": "agree"}, "of_which_zero_point_kJ_mol": -2.6, "reaction_entropy_at_298_K_J_mol_K": 39.7, "ωB97M-V_reaction_free_energy_at_1_bar_kJ_mol": {"100 °C": -119.3, "200 °C": -123.1, "300 °C": -126.9, "400 °C": -130.6}, "paths": [{"whole_spin": "quartet", "tries": 192, "path": "The lowest that one search found. A lower one may exist.", "another_search": "Those tries were in two searches, and the other's path is 3.4 powers of ten slower at 300 °C in ωB97M-V.", "stages": [{"saddle_between": "the reactants' complex and an intermediate that of the reacting bonds has only the old Rh–F and the new Si–F, by descents in DFT", "imaginary_mode_cm-1": "40i", "enthalpy_over_the_free_reactants_at_298_K_kJ_mol": {"ωB97M-V": -66.2, "PW6B95-D3(BJ)": -52.6, "PBE0-D3(BJ)": -21.6, "r²SCAN-D4": 22.3, "range": "88.5 kJ/mol, 218% of their mean size", "signs": "differ"}, "of_which_zero_point_kJ_mol": 1.2, "entropy_at_298_K_J_mol_K": -147.5, "parting": ["Rh–F 2.02 Å, order 0.39", "Si–Cl 3.04 Å, order 0.16"], "forming": ["Rh–Cl 4.14 Å, order 0.00", "Si–F 1.81 Å, order 0.64"], "other_bonds_between_the_two": ["F–Si 1.84 Å, order 0.60"], "charge_on_the_first_reactants_atoms_e": -0.05, "spin_on_them": 1.99, "structure_Å": "Rh 0.00 0.00 0.00; F -0.08 0.51 -1.74; F 0.38 -0.70 1.85; F 0.96 1.45 0.46; F -1.58 0.86 0.25; F -0.82 -1.56 -0.34; F 1.71 -1.04 0.03; Cl 3.13 0.11 2.30; Si 2.01 -1.48 1.79; Cl -0.05 -3.72 1.81; Cl 1.48 -2.39 3.61; Cl 3.23 -2.96 1.09"}, {"saddle_between": "an intermediate that of the reacting bonds has only the old Rh–F and the new Si–F and the products' complex, by descents in DFT", "imaginary_mode_cm-1": "82i", "enthalpy_over_the_free_reactants_at_298_K_kJ_mol": {"ωB97M-V": -82.9, "PW6B95-D3(BJ)": -60.1, "PBE0-D3(BJ)": -33.3, "r²SCAN-D4": 17.8, "range": "100.7 kJ/mol, 208% of their mean size", "signs": "differ"}, "of_which_zero_point_kJ_mol": -1.7, "entropy_at_298_K_J_mol_K": -113.7, "parting": ["Rh–F 2.67 Å, order 0.10", "Si–Cl 4.50 Å, order 0.00"], "forming": ["Rh–Cl 3.10 Å, order 0.18", "Si–F 1.60 Å, order 1.02"], "charge_on_the_first_reactants_atoms_e": -0.22, "spin_on_them": 2.08, "structure_Å": "Rh 0.00 0.00 0.00; F -0.33 -1.74 0.55; F -1.77 0.31 0.03; F 2.24 -1.44 0.23; F 0.36 0.48 1.70; F 0.25 1.77 -0.56; F 0.11 -0.55 -1.71; Cl 4.41 -3.35 0.08; Si 2.44 -3.03 0.30; Cl 1.42 -3.86 -1.21; Cl 2.71 1.37 -0.60; Cl 1.82 -3.66 2.09"}], "lowest_complexes_found": [{"what": "the products' complex", "enthalpy_over_the_free_reactants_at_298_K_kJ_mol": {"ωB97M-V": -150.2, "PW6B95-D3(BJ)": -139.3, "PBE0-D3(BJ)": -118.2, "r²SCAN-D4": -81.6, "range": "68.6 kJ/mol, 56% of their mean size", "signs": "agree"}, "entropy_at_298_K_J_mol_K": -118.5, "parting": ["Rh–F 3.81 Å, order 0.00", "Si–Cl 3.65 Å, order 0.00"], "forming": ["Rh–Cl 2.39 Å, order 0.60", "Si–F 1.57 Å, order 1.23"], "charge_on_the_first_reactants_atoms_e": -0.47, "spin_on_them": 2.02}, {"what": "an intermediate that of the reacting bonds has only the old Rh–F and the new Si–F", "enthalpy_over_the_free_reactants_at_298_K_kJ_mol": {"ωB97M-V": -105.8, "PW6B95-D3(BJ)": -78.7, "PBE0-D3(BJ)": -53.0, "r²SCAN-D4": 3.2, "range": "109.0 kJ/mol, 181% of their mean size", "signs": "differ"}, "entropy_at_298_K_J_mol_K": -102.6, "parting": ["Rh–F 2.17 Å, order 0.21", "Si–Cl 5.84 Å, order 0.00"], "forming": ["Rh–Cl 4.09 Å, order 0.00", "Si–F 1.65 Å, order 0.87"], "charge_on_the_first_reactants_atoms_e": -0.28, "spin_on_them": 2.03}, {"what": "the reactants' complex", "enthalpy_over_the_free_reactants_at_298_K_kJ_mol": {"ωB97M-V": -69.0, "PW6B95-D3(BJ)": -64.1, "PBE0-D3(BJ)": -31.2, "r²SCAN-D4": 12.6, "range": "81.6 kJ/mol, 185% of their mean size", "signs": "differ"}, "entropy_at_298_K_J_mol_K": -144.5, "parting": ["Rh–F 2.03 Å, order 0.39", "Si–Cl 2.30 Å, order 0.70"], "forming": ["Rh–Cl 3.75 Å, order 0.00", "Si–F 1.78 Å, order 0.65"], "other_bonds_between_the_two": ["F–Si 1.91 Å, order 0.54"], "charge_on_the_first_reactants_atoms_e": -0.08, "spin_on_them": 1.99}]}], "rates": {"caution": "Some of these results are doubtful; see the notes after them.", "°C": [100, 200, 300, 400], "log10_rate_constant_cm3_per_molecule_and_s": {"ωB97M-V": [-9.6, -9.6, -9.6, -9.6], "PW6B95-D3(BJ)": [-9.6, -9.6, -9.7, -10.0], "PBE0-D3(BJ)": [-11.2, -11.8, -12.1, -12.3], "r²SCAN-D4": [-17.4, -16.6, -16.1, -15.7], "range": [7.8, 7.0, 6.5, 6.1]}, "ωB97M-V_log10_chance_per_collision": [0.0, 0.0, 0.0, -0.1], "ωB97M-V_limited_at_300_°C_by": "the reactants' meeting, so this is only a ceiling, and the need to line up can make the real rate far lower", "ωB97M-V_tunnelling_factor_at_the_highest_saddle": [1.0, 1.0, 1.0, 1.0], "notes_on_the_results": {"caution": ["The other search's path has a saddle, whose enthalpy in ωB97M-V is -7 kJ/mol over the free reactants, and gives a log10 rate constant of -13.0 at 300 °C. The path here may go through as narrow a pass, whose entropy its ceiling leaves out, so the real rate may be as low as that."]}}, "doubts": ["Some of these results are doubtful; see the notes after them."], "notes_on_the_results": {"doubts": ["Its highest saddle lies below the free reactants in electronic energy, where transition-state theory overstates the rate. No barrier was sought on the way into the complex before it.", "The other search's path has a saddle, whose enthalpy in ωB97M-V is -7 kJ/mol over the free reactants, and gives a log10 rate constant of -13.0 at 300 °C. The path here may go through as narrow a pass, whose entropy its ceiling leaves out, so the real rate may be as low as that."]}, "run_times": ["search over shapes, conformers and spins, with the learned potential OrbMol-v2, 4 runs (5 to 7 atoms): 10 to 31 s each on 4 vCPUs (AMD EPYC, Intel Xeon).", "ωB97X-D3(BJ) relaxations and vibrations, and single points in four functionals, in PySCF, 2 runs (7 atoms): 7,872 to 8,030 s each on 16 vCPUs (AMD EPYC).", "ωB97X-D3(BJ) relaxations and vibrations, and single points in four functionals, in PySCF, 2 runs (5 atoms): 98 to 105 s each on 8 vCPUs (AMD EPYC).", "search for a reaction's path, with the learned potential OrbMol-v2, 2 runs (12 atoms): 316 to 368 s each on 16 vCPUs (AMD EPYC, Intel Xeon).", "ωB97X-D3(BJ) saddle search and vibrations, and single points in four functionals, in PySCF, 4 runs (12 atoms): 14,961 to 26,430 s each on 16 vCPUs (AMD EPYC).", "ωB97X-D3(BJ) relaxation of a complex, its vibrations, and single points in four functionals, in PySCF, 6 runs (12 atoms): 5,634 to 11,661 s each on 16 vCPUs (AMD EPYC, Intel Xeon).", "CCSD(T) in a triple-zeta basis, and MP2 in that and a quadruple-zeta one, in PySCF, 2 runs (7 atoms): 4,445 to 7,225 s each on 16 vCPUs (AMD EPYC, Intel Xeon).", "CCSD(T) in a triple-zeta basis, and MP2 in that and a quadruple-zeta one, in PySCF, 2 runs (5 atoms): 164 to 212 s each on 8 vCPUs (AMD EPYC).", "search for forms with the ligands in other places, with the learned potential OrbMol-v2 (7 atoms): 11 s on 4 vCPUs (Intel Xeon)."]}